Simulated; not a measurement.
{"material": "P4₂/mnm RuO₂(100) on P6₃/mmc Sc₂O₂S(0001)", "family": "metals on semiconductors and insulators", "design": {"substrate": "Sc2O2S", "film": "RuO2", "fit": 1}, "method": "One abrupt interface between two stoichiometric slabs in vacuum, at 0 K, with the film strained to the substrate. Indices are on the axes of each space group's standard setting. Each crystal was relaxed beforehand in r²SCAN+rVV10 in VASP. The learned potential PET-MAD ranked its faces and endings, and with D3 chose the arrangement, and but for magnetic metals and some other magnets set the film's thinning and inner displacements and each slab's far face, which DFT holds as they are. r²SCAN+rVV10 in our DFT code (PAW, 480 eV, dipole correction) relaxed up to 6 Å on each side of the interface, and the same atoms of each slab alone, for up to three pairs of endings. The values are those of the pair with the highest work of separation less the cost of its two cuts, which is the potential's less what the bare slabs gain in DFT. Band edges are those of the unstrained bulk crystals in HSE06, plus any spin–orbit shift from r²SCAN in VASP, lined up by the atoms' potentials in each slab's middle, and followed to the interface along any field there.", "check_against_measurements": {"summary": "The barriers were compared with published measurements on 249 pairs, whatever face was measured and with a pair's two barriers related by its measured gap, and were 0.45 eV off for electrons and 0.53 for holes (root mean square), with the largest misses on wide gaps. Their differences between two substrates under one metal beat predicting none, though for electrons only narrowly without the gaps of over 5 eV, but those between two metals on one substrate didn't: they were 0.44 eV off against 0.38, though 70% of those measured at 0.2 eV or more had the right sign. The works were compared with those of 62 pairs, mostly from liquid drops on ceramics or glass and then raised by 28% (the median by which the solid metals' calculated surface energies exceed their liquids' measured surface tensions), and were 0.76 J/m² too high on average, most of all on nitrides, SiC and diamond, and their differences were worse than predicting none (1.04 against 0.54 J/m²). The dipole is unchecked. Where two metals' barriers were calculated to differ by 0.65 eV or more, the measured difference was typically a third of that, so a ranking of metals is the calculation's, and may not hold in real contacts. The 25 electron barriers that were calculated at 0.6 eV or less, with 1.5 eV or more for holes, were 0.5 eV too low on average. About a fifth of the library was added after this comparison: most of its magnets, ordered alloys and semimetals, every crystal of over 24 atoms, and those with Pr, Nd or a noble gas. Eleven electron barriers with those metals, seven of them Cr's, were then 0.77 eV off, or 0.43 without Cr on BN, which was 2.2 eV too low. Three more were stopped unfinished.", "properties": {"electron barrier": {"bar": "missed, with an error in a change of substrate of 0.63 eV, against a bar of 0.40 and 1.31 for predicting no change", "least_change_taken_as_resolved": "0.65 eV"}, "hole barrier": {"bar": "missed, with an error in a change of substrate of 0.80 eV, against a bar of 0.40 and 1.71 for predicting no change", "least_change_taken_as_resolved": "0.8 eV"}}, "failed": {"a barrier's change between two metals on one substrate": "an error of 0.44 eV, against a bar of 0.40 and 0.38 for predicting no change", "work of separation": "an error in a change of 1.04 J/m², against a bar of 0.45 and 0.54 for predicting no change"}}, "known_limit": "Against measurements of liquid metals on crystals with a gap, this method's works of separation did worse than predicting no change. They are those of ideal, clean faces, and can be many times the measured ones, above all on diamond, SiC and nitrides.", "warnings": ["Nothing tests how far the two crystals would react in time, or whether this interface could be grown. Other faces, endings or oxygen contents can give very different values."], "caution": "Some of these results are doubtful; see the notes after them.", "substrate": {"formula": "Sc2O2S", "space_group": "P6_3/mmc", "lattice_lengths_A": [3.527, 3.527, 12.538], "face": "(0001)", "cells_in_the_ending": 1, "outer_planes_before_relaxing": "O, Sc at 0.5 Å, S at 2.3 Å", "on_the_relaxed_bare_face": "each element's outermost atom lies at a depth of 0.0 Å for O, 0.6 Å for Sc and 2.4 Å for S", "hse06_gap_eV": 3.24, "r2scan_rvv10_gap_without_spin_orbit_coupling_eV": 2.39, "spin_orbit_coupling_included": false, "bare_ionisation_energy_eV": 5.94, "bare_electron_affinity_eV": 2.7}, "film": {"formula": "RuO2", "space_group": "P4_2/mnm", "lattice_lengths_A": [4.469, 4.469, 3.11], "face": "(100)", "cells_in_the_ending": 1, "outer_planes_before_relaxing": "O, Ru at 0.9 Å, O at 1.7 Å, O at 2.2 Å", "on_the_relaxed_bare_face": "each element's outermost atom lies at a depth of 0.0 Å for O and 1.0 Å for Ru", "note": "The lattice lengths are the unstrained crystal's, and the bare levels the strained film's.", "bare_work_function_eV": 5.81}, "fit": "4 cells of RuO₂(100) on 5 of Sc₂O₂S(0001), with [001] along [1-100], in 53.9 Å² and 147 atoms; the film is strained by −1.3% and −1.8% in the plane and +1.9% along its normal", "values": {"electron_barrier_eV": 2.24, "hole_barrier_eV": 1.0, "work_of_separation_J_per_m2": 1.45, "shortest_distance_across_A": 1.96, "interface_dipole_eV": 0.87}, "standard_errors": {}, "definitions": {"electron_barrier_eV": "The substrate's conduction edge less the Fermi level.", "hole_barrier_eV": "The Fermi level less the substrate's valence edge.", "work_of_separation_J_per_m2": "The energy to part the interface into two relaxed slabs, with the film still strained.", "shortest_distance_across_A": "The shortest distance between an atom of the substrate and one of the film.", "interface_dipole_eV": "How far joining raises the film's levels against the substrate's, from where a common vacuum level puts them."}, "search": ["the learned potential PET-MAD, with D3's dispersion, relaxed 32 placings, and has a work of separation of 1.46 J/m² for this one", "Sc₂O₂S ends, before relaxing and in one cell of its face, in O, Sc at 0.5 Å, S at 2.3 Å", "RuO₂ ends, before relaxing and in one cell of its face, in O, Ru at 0.9 Å, O at 1.7 Å, O at 2.2 Å"], "other_endings": [], "bonding": "shortest distance across 1.96 Å (Ru–O, the film's atom first); contacts within 1.17 times their covalent radii and 0.7 Å of both atoms' shortest: Ru–O 7.4 per nm² at 1.96–2.20 Å, O–Sc 7.4 per nm² at 1.97–2.27 Å", "structure": {"cell_A": [[0.0, 6.11, 0.0], [-8.818, -3.055, 0.0], [0.0, 0.0, 44.8]], "symbols": "O Sc S Sc O O Sc S Sc O O Sc S Sc O O Sc S Sc O O Sc S Sc O O Sc S Sc O O Sc S Sc O O Sc S Sc O O Sc S Sc O O Sc S Sc O O Sc S Sc O O Sc S Sc O O Sc S Sc O O Sc S Sc O O Sc S Sc O O Ru O O Ru O O Ru O O Ru O O Ru O O Ru O O Ru O O Ru O O Ru O O Ru O O Ru O O Ru O O Ru O O Ru O O Ru O O Ru O O Ru O O Ru O O Ru O O Ru O O Ru O O Ru O O Ru O O Ru O", "substrate_atoms": 75, "positions_from_the_learned_potential_A": [[-7.06, 2.04, 6.58], [-5.3, 1.02, 7.15], [-7.06, -0.0, 8.94], [-5.29, 1.02, 10.72], [-7.06, 2.04, 11.24], [-5.29, 1.02, 12.87], [-7.05, 2.04, 13.39], [-7.05, -0.0, 15.19], [-7.05, 2.04, 16.98], [-5.29, 1.02, 17.5], [-7.03, 2.06, 19.13], [-5.3, 1.02, 19.67], [-6.99, 0.03, 21.36], [-5.47, 0.89, 23.43], [-6.99, 2.07, 23.94], [-3.53, 2.04, 6.58], [-1.77, 1.02, 7.15], [-3.53, -0.0, 8.94], [-1.77, 1.02, 10.72], [-3.53, 2.04, 11.24], [-1.76, 1.02, 12.87], [-3.53, 2.04, 13.39], [-3.53, -0.0, 15.19], [-3.53, 2.04, 16.98], [-1.76, 1.02, 17.5], [-3.55, 2.03, 19.14], [-1.77, 1.02, 19.63], [-3.58, 0.05, 21.57], [-1.67, 1.0, 23.18], [-2.25, 2.64, 24.11], [-5.29, -1.02, 6.58], [-3.53, 4.07, 7.15], [-5.3, 3.05, 8.94], [-3.53, 4.07, 10.72], [-5.3, -1.02, 11.24], [-3.53, 4.07, 12.87], [-5.29, -1.02, 13.39], [-5.29, 3.05, 15.19], [-5.29, -1.02, 16.98], [-3.53, 4.07, 17.5], [-5.28, -1.03, 19.14], [-3.53, 4.07, 19.63], [-5.25, 3.07, 21.61], [-3.33, 4.06, 23.16], [-6.34, -0.64, 24.31], [-0.0, 2.04, 6.58], [-7.06, -2.04, 7.15], [-0.0, -0.0, 8.94], [-7.06, -2.04, 10.72], [-0.0, 2.04, 11.24], [-7.05, -2.04, 12.87], [-0.0, 2.04, 13.39], [0.0, 0.0, 15.19], [-0.0, 2.04, 16.98], [-7.05, -2.04, 17.5], [-8.81, -1.04, 19.12], [-7.05, -2.02, 19.66], [-0.02, 5.99, 21.39], [-7.19, -2.08, 23.22], [-0.0, 2.05, 23.14], [-1.77, 5.09, 6.58], [-0.0, 4.07, 7.15], [-1.77, 3.05, 8.94], [-0.0, 4.07, 10.72], [-1.77, 5.09, 11.24], [-0.0, 4.07, 12.87], [-1.76, 5.09, 13.39], [-1.76, 3.05, 15.19], [-1.76, 5.09, 16.98], [-0.0, 4.07, 17.5], [-1.79, 5.11, 19.12], [-8.81, 1.01, 19.64], [-1.81, 3.09, 21.29], [-0.15, 3.98, 23.3], [-1.87, 5.26, 24.01], [-5.97, -0.75, 38.22], [-5.39, 3.83, 37.28], [-4.42, -0.75, 36.43], [-6.64, -2.28, 35.87], [-7.52, -0.75, 34.99], [-3.99, 3.83, 34.11], [-6.19, -0.75, 33.59], [-5.33, 3.83, 32.71], [-4.49, -0.74, 31.8], [-6.69, -2.27, 31.34], [-7.54, -0.75, 30.42], [-4.0, 3.84, 29.56], [-6.19, -0.75, 29.02], [-5.32, 3.84, 28.12], [-4.4, -0.74, 27.26], [-6.61, 3.8, 26.68], [-7.54, -0.72, 25.94], [-4.26, 3.87, 24.94], [-1.56, 5.36, 38.22], [-0.99, 3.83, 37.28], [-0.01, 5.36, 36.43], [-2.23, 3.83, 35.87], [-3.11, -0.75, 34.99], [-8.4, 0.78, 34.11], [-1.78, 5.36, 33.59], [-0.92, 3.83, 32.71], [-0.08, 5.37, 31.8], [-2.28, 3.84, 31.34], [-3.13, -0.75, 30.44], [-8.41, 0.78, 29.57], [-1.82, 5.37, 29.01], [-0.93, 3.84, 28.17], [-8.82, 2.31, 27.37], [-2.21, 3.86, 26.72], [-3.14, -0.77, 25.8], [-8.7, 0.72, 25.25], [-5.97, 2.3, 38.22], [-5.39, 0.77, 37.28], [-4.42, 2.3, 36.43], [-6.64, 0.78, 35.87], [-7.52, 2.31, 34.99], [-3.99, 0.78, 34.11], [-6.19, 2.3, 33.59], [-5.33, 0.78, 32.71], [-4.49, 2.31, 31.8], [-6.69, 0.78, 31.34], [-7.54, 2.31, 30.42], [-3.98, 0.78, 29.57], [-6.19, 2.31, 29.02], [-5.28, 0.78, 28.15], [-4.4, 2.32, 27.3], [-6.57, 0.78, 26.76], [-7.61, 2.22, 25.89], [-4.0, 0.83, 24.86], [-1.56, 2.3, 38.22], [-0.99, 0.77, 37.28], [-0.01, 2.3, 36.43], [-2.23, 0.78, 35.87], [-3.11, 2.31, 34.99], [-8.4, -2.28, 34.11], [-1.78, 2.3, 33.59], [-0.92, 0.78, 32.71], [-0.08, 2.31, 31.8], [-2.28, 0.78, 31.34], [-3.14, 2.31, 30.44], [-8.43, -2.27, 29.56], [-1.82, 2.31, 29.01], [-0.95, 0.79, 28.13], [-0.0, 2.3, 27.36], [-2.24, 0.82, 26.6], [-3.19, 2.42, 25.82], [-8.37, -2.31, 25.11]], "relaxed_positions_A": [[-7.06, 2.04, 6.58], [-5.3, 1.02, 7.15], [-7.06, -0.0, 8.94], [-5.29, 1.02, 10.72], [-7.06, 2.04, 11.24], [-5.29, 1.02, 12.87], [-7.05, 2.04, 13.39], [-7.05, 0.0, 15.19], [-7.05, 2.04, 16.98], [-5.29, 1.02, 17.5], [-7.03, 2.06, 19.13], [-5.3, 1.01, 19.66], [-7.0, 0.03, 21.37], [-5.49, 0.88, 23.4], [-6.97, 2.09, 23.96], [-3.53, 2.04, 6.58], [-1.77, 1.02, 7.15], [-3.53, -0.0, 8.94], [-1.77, 1.02, 10.72], [-3.53, 2.04, 11.24], [-1.76, 1.02, 12.87], [-3.53, 2.04, 13.39], [-3.53, 0.0, 15.19], [-3.53, 2.04, 16.98], [-1.76, 1.02, 17.5], [-3.55, 2.02, 19.14], [-1.77, 1.02, 19.63], [-3.58, 0.03, 21.58], [-1.66, 1.0, 23.15], [-2.27, 2.59, 24.13], [-5.29, -1.02, 6.58], [-3.53, 4.07, 7.15], [-5.3, 3.05, 8.94], [-3.53, 4.07, 10.72], [-5.3, -1.02, 11.24], [-3.53, 4.07, 12.87], [-5.29, -1.02, 13.39], [-5.29, 3.05, 15.19], [-5.29, -1.02, 16.98], [-3.53, 4.07, 17.5], [-5.28, -1.03, 19.14], [-3.53, 4.07, 19.64], [-5.24, 3.07, 21.64], [-3.32, 4.04, 23.19], [-6.34, -0.65, 24.33], [-0.0, 2.04, 6.58], [-7.06, -2.04, 7.15], [-0.0, -0.0, 8.94], [-7.06, -2.04, 10.72], [-0.0, 2.04, 11.24], [-7.05, -2.04, 12.87], [0.0, 2.04, 13.39], [0.0, 0.0, 15.19], [0.0, 2.04, 16.98], [-7.05, -2.04, 17.5], [-8.81, -1.04, 19.12], [-7.05, -2.03, 19.66], [-0.01, 5.99, 21.4], [-7.19, -2.07, 23.21], [-0.01, 2.06, 23.16], [-1.77, 5.09, 6.58], [-0.0, 4.07, 7.15], [-1.77, 3.05, 8.94], [-0.0, 4.07, 10.72], [-1.77, 5.09, 11.24], [0.0, 4.07, 12.87], [-1.76, 5.09, 13.39], [-1.76, 3.05, 15.19], [-1.76, 5.09, 16.98], [0.0, 4.07, 17.5], [-1.79, 5.11, 19.12], [-8.81, 1.01, 19.64], [-1.81, 3.09, 21.31], [-0.14, 3.99, 23.31], [-1.88, 5.27, 24.02], [-6.0, -0.75, 38.21], [-5.42, 3.84, 37.26], [-4.44, -0.74, 36.41], [-6.66, -2.27, 35.86], [-7.54, -0.74, 34.98], [-4.01, 3.84, 34.09], [-6.21, -0.75, 33.57], [-5.35, 3.84, 32.69], [-4.51, -0.74, 31.78], [-6.71, -2.27, 31.32], [-7.57, -0.74, 30.41], [-4.03, 3.84, 29.55], [-6.22, -0.74, 29.01], [-5.33, 3.85, 28.12], [-4.42, -0.73, 27.25], [-6.64, 3.79, 26.67], [-7.56, -0.74, 25.94], [-4.22, 3.89, 24.98], [-1.59, 5.36, 38.21], [-1.01, 3.84, 37.26], [-0.03, 5.37, 36.41], [-2.25, 3.84, 35.86], [-3.13, -0.74, 34.98], [-8.42, 0.79, 34.09], [-1.8, 5.36, 33.57], [-0.94, 3.84, 32.69], [-0.1, 5.37, 31.78], [-2.3, 3.84, 31.32], [-3.16, -0.74, 30.43], [-8.46, 0.79, 29.54], [-1.87, 5.38, 28.99], [-0.98, 3.84, 28.13], [-8.86, 2.32, 27.35], [-2.27, 3.88, 26.67], [-3.16, -0.72, 25.81], [-8.68, 0.72, 25.25], [-6.0, 2.31, 38.21], [-5.42, 0.78, 37.26], [-4.44, 2.31, 36.41], [-6.66, 0.79, 35.86], [-7.54, 2.31, 34.98], [-4.01, 0.79, 34.09], [-6.21, 2.31, 33.57], [-5.35, 0.78, 32.69], [-4.51, 2.32, 31.78], [-6.71, 0.79, 31.32], [-7.58, 2.32, 30.41], [-4.02, 0.79, 29.56], [-6.22, 2.32, 29.01], [-5.31, 0.79, 28.15], [-4.42, 2.31, 27.29], [-6.6, 0.77, 26.74], [-7.61, 2.24, 25.92], [-4.03, 0.82, 24.85], [-1.59, 2.31, 38.21], [-1.01, 0.78, 37.26], [-0.03, 2.31, 36.41], [-2.25, 0.79, 35.86], [-3.13, 2.31, 34.98], [-8.42, -2.27, 34.09], [-1.8, 2.31, 33.57], [-0.94, 0.78, 32.69], [-0.1, 2.32, 31.78], [-2.3, 0.79, 31.32], [-3.16, 2.32, 30.43], [-8.46, -2.27, 29.54], [-1.86, 2.32, 29.0], [-0.98, 0.8, 28.12], [-0.03, 2.31, 27.34], [-2.24, 0.83, 26.6], [-3.21, 2.37, 25.84], [-8.39, -2.31, 25.13]], "largest_force_eV_per_A": 0.053}, "notes_on_the_results": {"warnings": ["The joined cell has rearranged, moving an atom of O in Sc₂O₂S by 1.4 Å, and another search could end elsewhere."]}, "run_times": ["structure search with the learned potential PET-MAD and D3 (147 atoms): 237 s on 16 vCPUs (Intel Xeon).", "r²SCAN+rVV10 potentials and edges of a bulk crystal in our DFT code (10 atoms): 7 s on 16 vCPUs (Intel Xeon).", "HSE06 band edges of a bulk crystal in our DFT code (10 atoms): 10 s on 16 vCPUs (AMD EPYC).", "r²SCAN+rVV10 relaxation of a slab in our DFT code, 3 runs (72 to 147 atoms): 83 to 587 s each on 16 vCPUs (Intel Xeon).", "r²SCAN+rVV10 single point of a slab in our DFT code, 3 runs (72 to 147 atoms): 81 to 367 s each on 16 vCPUs (Intel Xeon)."]}